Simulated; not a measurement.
{"material": "Pnma Bi₂S₃(100) on I-42d CdSnP₂(110)", "family": "junctions of semiconductors and insulators", "design": {"substrate": "CdSnP2", "film": "Bi2S3", "fit": 1}, "method": "One abrupt interface between two stoichiometric slabs in vacuum, at 0 K, with the film strained to the substrate. Indices are on the axes of each space group's standard setting. Each crystal was relaxed beforehand in r²SCAN+rVV10 in VASP. The learned potential PET-MAD ranked its faces and endings, and with D3 chose the arrangement, and but for magnetic metals and some other magnets set the film's thinning and inner displacements and each slab's far face, which DFT holds as they are. r²SCAN+rVV10 in our DFT code (PAW, 480 eV, dipole correction) relaxed up to 6 Å on each side of the interface, and the same atoms of each slab alone, for up to three pairs of endings. The values are those of the pair with the highest work of separation less the cost of its two cuts, which is the potential's less what the bare slabs gain in DFT. Band edges are those of the unstrained bulk crystals in HSE06, plus any spin–orbit shift, lined up by the atoms' potentials in each slab's middle, and followed to the interface along any field there. The spin–orbit shifts of Bi₂S₃ are HSE06's own, on that build. They're how far the whole zone's edges move, against the mean potential, when the coupling is turned on. The spin–orbit shifts of CdSnP₂ are from r²SCAN in VASP.", "check_against_measurements": {"summary": "The valence offsets were compared with published measurements on 103 pairs, whatever face was measured, and the conduction offsets on 40, many of them derived from measured gaps. They were 0.91 and 0.93 eV off (root mean square). Half of the valence offsets were within 0.38 eV, but 19 missed by over 1 eV, and the worst by 3.9 eV. Sorted afterwards, those with a face that is said to be made neutral by a partly filled plane, or with a warning of a field, did no better than predicting no change, and those with a gap of over 6 eV were about 1.2 eV off. The work and the dipole are unchecked. About a fifth of the library was added after this comparison: most of its magnets, ordered alloys and semimetals, every crystal of over 24 atoms, and those with Pr, Nd or a noble gas.", "properties": {"valence offset": {"bar": "missed, with a mean error in a change of 0.92 eV, against a bar of 0.35 and 1.76 for predicting no change", "least_change_taken_as_resolved": "0.95 eV"}, "conduction offset": {"bar": "missed, with a mean error in a change of 0.70 eV, against a bar of 0.35 and 1.42 for predicting no change", "least_change_taken_as_resolved": "0.95 eV"}}}, "known_limit": "Our DFT code often warns that a k-mesh, which is shifted off Γ, lacks the crystal's symmetry. For 107 bulk crystals with that warning, the HSE06 gaps were within 0.1 eV of VASP's. Its effect on the slabs is untested.", "warnings": ["Nothing tests how far the two crystals would react in time, or whether this interface could be grown. Other faces, endings or oxygen contents can give very different values."], "caution": "Some of these results are doubtful; see the notes after them.", "substrate": {"formula": "CdSnP2", "space_group": "I-42d", "lattice_lengths_A": [5.911, 5.911, 11.564], "face": "(110)", "cells_in_the_ending": 1, "outer_planes_before_relaxing": "CdSnP₂, CdSnP₂ at 2.1 Å", "on_the_relaxed_bare_face": "each element's outermost atom lies at a depth of 0.0 Å for P, 0.8 Å for Cd and 0.8 Å for Sn", "hse06_gap_eV": 1.2, "r2scan_rvv10_gap_without_spin_orbit_coupling_eV": 0.82, "spin_orbit_coupling_included": true, "bare_ionisation_energy_eV": 5.59, "bare_electron_affinity_eV": 4.39}, "film": {"formula": "Bi2S3", "space_group": "Pnma", "lattice_lengths_A": [11.379, 3.986, 11.102], "face": "(100)", "cells_in_the_ending": 1, "outer_planes_before_relaxing": "S, Bi at 0.6 Å, S at 1.0 Å, S at 1.9 Å", "on_the_relaxed_bare_face": "each element's outermost atom lies at a depth of 0.0 Å for S and 0.6 Å for Bi", "note": "The lattice lengths are the unstrained crystal's, and the bare levels the strained film's.", "hse06_gap_eV": 1.47, "r2scan_rvv10_gap_without_spin_orbit_coupling_eV": 1.64, "spin_orbit_coupling_included": true, "bare_ionisation_energy_eV": 6.18, "bare_electron_affinity_eV": 4.71}, "fit": "2 cells of Bi₂S₃(100) on 2 of CdSnP₂(110), with [010] along [1-10], in 96.7 Å² and 168 atoms; the film is strained by +4.9% and +4.2% in the plane and −3.1% along its normal", "values": {"valence_offset_eV": -1.31, "conduction_offset_eV": -1.05, "work_of_separation_J_per_m2": 0.6, "shortest_distance_across_A": 2.13, "interface_dipole_eV": -0.73, "alignment": "staggered (type II), with the lower conduction edge in Bi₂S₃ and the higher valence edge in CdSnP₂"}, "standard_errors": {}, "definitions": {"valence_offset_eV": "The film's valence edge less the substrate's.", "conduction_offset_eV": "The film's conduction edge less the substrate's.", "work_of_separation_J_per_m2": "The energy to part the interface into two relaxed slabs, with the film still strained.", "shortest_distance_across_A": "The shortest distance between an atom of the substrate and one of the film.", "interface_dipole_eV": "How far joining raises the film's levels against the substrate's, from where a common vacuum level puts them."}, "search": ["the learned potential PET-MAD, with D3's dispersion, relaxed 32 placings, and has a work of separation of 0.62 J/m² for this one", "CdSnP₂ ends, before relaxing and in one cell of its face, in CdSnP₂, CdSnP₂ at 2.1 Å", "Bi₂S₃ ends, before relaxing and in one cell of its face, in S, Bi at 0.6 Å, S at 1.0 Å, S at 1.9 Å"], "other_endings": [], "bonding": "shortest distance across 2.13 Å (S–P, the film's atom first); contacts within 1.17 times their covalent radii and 0.7 Å of both atoms' shortest: S–P 1.0 per nm² at 2.13 Å, S–Sn 1.0 per nm² at 2.54 Å, S–Cd 1.0 per nm² at 2.61 Å, Bi–P 2.1 per nm² at 2.64–2.80 Å", "structure": {"cell_A": [[4.898, 6.775, 0.0], [-9.371, 6.775, 0.0], [0.0, 0.0, 57.6]], "symbols": "P Cd Sn P P Cd Sn P P Cd Sn P P Cd Sn P P Cd Sn P P Cd Sn P P Cd Sn P P Cd Sn P P Cd Sn P P Cd Sn P P Cd Sn P P Cd Sn P P Cd Sn P P Cd Sn P P Cd Sn P P Cd Sn P P Cd Sn P P Cd Sn P P Cd Sn P P Cd Sn P P Cd Sn P P Cd Sn P S Bi S S Bi Bi S S Bi S S Bi S S Bi Bi S S Bi S S Bi S S Bi Bi S S Bi S S Bi S S Bi Bi S S Bi S S Bi S S Bi Bi S S Bi S S Bi S S Bi Bi S S Bi S S Bi S S Bi Bi S S Bi S S Bi S S Bi Bi S S Bi S", "substrate_atoms": 88, "positions_from_the_learned_potential_A": [[2.39, 6.08, 6.62], [2.16, 3.69, 7.4], [4.49, 6.94, 7.42], [-0.14, 2.6, 6.9], [-1.05, 5.94, 9.04], [-5.75, 6.76, 8.93], [-1.15, 3.43, 9.05], [-5.75, 9.33, 9.13], [0.04, 2.58, 11.13], [-0.01, 0.01, 11.19], [2.43, 3.39, 11.18], [2.46, 5.91, 11.16], [-5.77, 9.29, 13.22], [-1.12, 3.39, 13.25], [-5.8, 6.78, 13.25], [-1.05, 5.95, 13.28], [2.52, 5.95, 15.31], [2.45, 3.39, 15.34], [0.0, 0.0, 15.34], [0.03, 2.51, 15.37], [-1.08, 5.9, 17.4], [1.33, 6.78, 17.43], [-1.12, 3.39, 17.43], [-5.73, 9.34, 17.46], [0.07, 2.57, 19.49], [0.0, 0.0, 19.52], [2.45, 3.39, 19.52], [2.48, 5.9, 19.55], [-5.77, 9.29, 21.58], [-1.12, 3.39, 21.61], [-5.8, 6.78, 21.61], [-1.05, 5.95, 21.64], [2.5, 5.97, 23.71], [-6.9, 10.18, 23.69], [4.89, 6.78, 23.69], [0.08, 2.52, 23.67], [-1.06, 5.89, 25.71], [1.3, 6.87, 25.86], [-1.13, 3.36, 25.71], [-5.7, 9.27, 25.76], [-0.12, 2.82, 27.94], [-0.15, 0.28, 27.77], [2.29, 3.44, 27.61], [2.45, 5.91, 28.03], [-4.75, 6.08, 6.62], [-4.97, 3.69, 7.4], [-2.65, 6.94, 7.42], [-2.37, 9.37, 6.9], [-8.19, 5.94, 9.04], [1.39, 6.76, 8.93], [-3.39, 10.2, 9.05], [-3.51, 2.55, 9.13], [-2.2, 9.36, 11.13], [-2.25, 6.79, 11.19], [0.19, 10.16, 11.18], [-4.67, 5.91, 11.16], [1.36, 9.29, 13.22], [-3.35, 10.16, 13.25], [1.33, 6.78, 13.25], [-8.18, 5.95, 13.28], [-4.61, 5.95, 15.31], [-4.69, 3.39, 15.34], [-2.24, 6.78, 15.34], [-2.2, 9.29, 15.37], [-3.32, 12.68, 17.4], [-5.8, 6.78, 17.43], [-3.35, 10.16, 17.43], [-3.49, 2.57, 17.46], [-2.16, 9.34, 19.49], [-2.24, 6.78, 19.52], [-4.69, 3.39, 19.52], [-4.65, 5.9, 19.55], [1.36, 9.29, 21.58], [-3.35, 10.16, 21.61], [1.33, 6.78, 21.61], [-8.18, 5.95, 21.64], [-4.62, 5.96, 23.67], [0.22, 10.16, 23.71], [-2.24, 6.8, 23.69], [-2.21, 9.33, 23.73], [-3.38, 12.72, 25.8], [-5.82, 6.69, 25.83], [-3.34, 10.19, 25.83], [-3.51, 2.63, 25.83], [-2.0, 9.37, 27.81], [-2.52, 6.91, 27.51], [-4.34, 3.16, 28.22], [-4.67, 5.71, 27.89], [-2.65, 4.22, 50.98], [-0.11, 4.96, 50.33], [-3.82, 7.64, 50.05], [0.29, 2.09, 49.28], [-4.11, 5.27, 48.91], [-6.05, 9.25, 48.46], [-0.82, 5.47, 47.96], [-6.22, 6.8, 47.37], [-0.59, 2.73, 46.94], [2.06, 3.39, 46.31], [-3.87, 5.06, 45.48], [-4.07, 7.77, 44.86], [-0.3, 5.06, 44.4], [-6.76, 7.16, 43.73], [-2.56, 4.12, 43.31], [1.97, 3.43, 42.94], [-3.21, 7.17, 42.52], [-0.3, 2.49, 41.86], [-5.88, 6.56, 41.38], [-6.09, 9.27, 40.78], [-2.63, 4.19, 39.96], [0.03, 4.86, 39.37], [-3.76, 7.58, 38.88], [0.26, 2.09, 38.22], [-3.94, 5.12, 37.8], [-6.02, 9.21, 37.43], [-0.83, 5.47, 37.02], [-6.2, 6.76, 36.34], [-0.61, 2.69, 35.88], [2.04, 3.36, 35.26], [-3.63, 5.39, 34.34], [-3.77, 8.35, 33.8], [-0.03, 5.47, 33.14], [-6.8, 7.41, 32.92], [-2.46, 4.37, 32.26], [1.96, 4.1, 31.71], [-3.0, 7.51, 31.38], [-0.02, 2.65, 31.08], [-5.56, 6.66, 30.2], [-5.88, 9.48, 29.7], [-0.2, 7.6, 50.98], [2.33, 8.35, 50.33], [-1.37, 11.02, 50.05], [2.74, 5.47, 49.28], [-1.66, 8.66, 48.91], [-3.6, 12.64, 48.46], [1.62, 8.86, 47.96], [-3.77, 10.19, 47.37], [1.86, 6.11, 46.94], [4.51, 6.77, 46.31], [-1.42, 8.44, 45.48], [-1.62, 11.16, 44.86], [2.15, 8.45, 44.4], [-4.31, 10.54, 43.73], [-0.12, 7.51, 43.31], [4.42, 6.82, 42.94], [-0.76, 10.55, 42.52], [2.15, 5.88, 41.86], [-3.43, 9.94, 41.38], [-3.64, 12.66, 40.78], [-0.18, 7.58, 39.96], [2.48, 8.25, 39.37], [-1.31, 10.96, 38.88], [2.71, 5.48, 38.22], [-1.5, 8.51, 37.8], [-3.57, 12.6, 37.43], [1.61, 8.85, 37.02], [-3.75, 10.15, 36.34], [1.84, 6.08, 35.88], [4.49, 6.75, 35.26], [-1.24, 8.7, 34.39], [-6.34, 4.92, 33.86], [2.25, 8.68, 33.22], [-4.06, 10.86, 32.84], [-0.06, 7.96, 32.18], [0.16, 0.29, 32.17], [-5.48, 4.12, 31.44], [1.44, 6.02, 29.9], [-3.18, 10.14, 30.27], [-8.23, 6.1, 29.8]], "relaxed_positions_A": [[2.39, 6.08, 6.62], [2.16, 3.69, 7.4], [4.49, 6.94, 7.42], [-0.14, 2.6, 6.9], [-1.05, 5.94, 9.04], [-5.75, 6.76, 8.93], [-1.15, 3.43, 9.05], [-5.75, 9.33, 9.13], [0.04, 2.58, 11.13], [-0.01, 0.01, 11.19], [2.43, 3.39, 11.18], [2.46, 5.91, 11.16], [-5.77, 9.29, 13.22], [-1.12, 3.39, 13.25], [-5.8, 6.78, 13.25], [-1.05, 5.95, 13.28], [2.52, 5.95, 15.31], [2.45, 3.39, 15.34], [0.0, 0.0, 15.34], [0.03, 2.51, 15.37], [-1.08, 5.9, 17.4], [1.33, 6.78, 17.43], [-1.12, 3.39, 17.43], [-5.73, 9.34, 17.46], [0.07, 2.57, 19.49], [0.0, 0.0, 19.52], [2.45, 3.39, 19.52], [2.48, 5.9, 19.55], [-5.77, 9.29, 21.58], [-1.12, 3.39, 21.61], [-5.8, 6.78, 21.61], [-1.05, 5.95, 21.64], [2.51, 5.96, 23.71], [-6.91, 10.17, 23.68], [4.89, 6.78, 23.69], [0.06, 2.52, 23.7], [-1.06, 5.89, 25.72], [1.3, 6.86, 25.84], [-1.14, 3.36, 25.75], [-5.7, 9.27, 25.76], [-0.11, 2.82, 27.97], [-0.15, 0.3, 27.72], [2.27, 3.46, 27.59], [2.46, 5.92, 28.04], [-4.75, 6.08, 6.62], [-4.97, 3.69, 7.4], [-2.65, 6.94, 7.42], [-2.37, 9.37, 6.9], [-8.19, 5.94, 9.04], [1.39, 6.76, 8.93], [-3.39, 10.2, 9.05], [-3.51, 2.55, 9.13], [-2.2, 9.36, 11.13], [-2.25, 6.79, 11.19], [0.19, 10.16, 11.18], [-4.67, 5.91, 11.16], [1.36, 9.29, 13.22], [-3.35, 10.16, 13.25], [1.33, 6.78, 13.25], [-8.18, 5.95, 13.28], [-4.61, 5.95, 15.31], [-4.69, 3.39, 15.34], [-2.24, 6.78, 15.34], [-2.2, 9.29, 15.37], [-3.32, 12.68, 17.4], [-5.8, 6.78, 17.43], [-3.35, 10.16, 17.43], [-3.49, 2.57, 17.46], [-2.16, 9.34, 19.49], [-2.24, 6.78, 19.52], [-4.69, 3.39, 19.52], [-4.65, 5.9, 19.55], [1.36, 9.29, 21.58], [-3.35, 10.16, 21.61], [1.33, 6.78, 21.61], [-8.18, 5.95, 21.64], [-4.61, 5.96, 23.67], [0.22, 10.17, 23.71], [-2.23, 6.81, 23.69], [-2.21, 9.33, 23.74], [-3.37, 12.71, 25.79], [-5.81, 6.68, 25.84], [-3.34, 10.18, 25.84], [-3.53, 2.62, 25.85], [-2.01, 9.33, 27.83], [-2.53, 6.87, 27.53], [-4.34, 3.12, 28.26], [-4.68, 5.69, 27.93], [-2.63, 4.32, 50.94], [-0.1, 5.06, 50.3], [-3.8, 7.74, 50.02], [0.31, 2.19, 49.24], [-4.09, 5.37, 48.88], [-6.03, 9.35, 48.42], [-0.81, 5.57, 47.93], [-6.2, 6.9, 47.34], [-0.57, 2.83, 46.91], [2.08, 3.49, 46.27], [-3.85, 5.16, 45.44], [-4.06, 7.87, 44.83], [-0.28, 5.16, 44.36], [-6.74, 7.26, 43.69], [-2.55, 4.23, 43.28], [1.98, 3.53, 42.91], [-3.19, 7.27, 42.48], [-0.28, 2.6, 41.83], [-5.87, 6.66, 41.35], [-6.07, 9.38, 40.75], [-2.61, 4.3, 39.93], [0.05, 4.97, 39.33], [-3.74, 7.68, 38.85], [0.28, 2.19, 38.19], [-3.93, 5.23, 37.77], [-6.0, 9.31, 37.39], [-0.82, 5.57, 36.99], [-6.18, 6.86, 36.31], [-0.59, 2.79, 35.84], [2.06, 3.47, 35.23], [-3.63, 5.39, 34.35], [-3.76, 8.34, 33.77], [-0.02, 5.49, 33.17], [-6.84, 7.41, 32.95], [-2.47, 4.37, 32.27], [2.01, 4.11, 31.71], [-2.99, 7.52, 31.37], [-0.04, 2.7, 31.22], [-5.58, 6.67, 30.21], [-5.91, 9.51, 29.71], [-0.18, 7.7, 50.94], [2.35, 8.45, 50.3], [-1.35, 11.13, 50.02], [2.76, 5.58, 49.24], [-1.64, 8.76, 48.88], [-3.59, 12.74, 48.42], [1.64, 8.96, 47.93], [-3.75, 10.29, 47.34], [1.88, 6.22, 46.91], [4.53, 6.87, 46.27], [-1.4, 8.55, 45.44], [-1.61, 11.26, 44.83], [2.17, 8.55, 44.36], [-4.29, 10.65, 43.69], [-0.1, 7.61, 43.28], [4.43, 6.92, 42.91], [-0.74, 10.66, 42.48], [2.16, 5.98, 41.83], [-3.42, 10.04, 41.35], [-3.62, 12.76, 40.75], [-0.16, 7.68, 39.93], [2.5, 8.35, 39.33], [-1.29, 11.07, 38.85], [2.73, 5.58, 38.19], [-1.48, 8.61, 37.77], [-3.55, 12.7, 37.39], [1.63, 8.95, 36.99], [-3.73, 10.25, 36.31], [1.86, 6.18, 35.84], [4.51, 6.85, 35.23], [-1.24, 8.71, 34.4], [-6.38, 4.9, 33.83], [2.23, 8.68, 33.25], [-4.05, 10.87, 32.86], [-0.05, 7.95, 32.19], [0.15, 0.27, 32.12], [-5.47, 4.13, 31.44], [1.41, 6.01, 29.89], [-3.2, 10.15, 30.23], [-8.23, 6.11, 29.77]], "largest_force_eV_per_A": 0.024}, "notes_on_the_results": {"warnings": ["The comparison with measurements had no search of the whole zone, and took every spin–orbit shift from r²SCAN, so it doesn't test how the edges of Bi₂S₃ are found here."]}, "run_times": ["structure search with the learned potential PET-MAD and D3 (168 atoms): 338 s on 16 vCPUs (AMD EPYC).", "r²SCAN+rVV10 potentials and edges of a bulk crystal in our DFT code, 2 runs (8 to 20 atoms): 10 to 12 s each on 16 vCPUs (AMD EPYC, Intel Xeon).", "HSE06 band edges of a bulk crystal in our DFT code (8 atoms): 9 s on 16 vCPUs (AMD EPYC).", "HSE06 band edges of a bulk crystal in our DFT code (20 atoms): 10 s on 60 vCPUs (AMD EPYC).", "r²SCAN+rVV10 relaxation of a slab in our DFT code, 3 runs (80 to 168 atoms): 68 to 1,047 s each on 16 vCPUs (AMD EPYC, Intel Xeon).", "r²SCAN+rVV10 single point of a slab in our DFT code, 3 runs (80 to 168 atoms): 79 to 660 s each on 16 vCPUs (Intel Xeon).", "HSE06 band edges of CdSnP₂, at listed points and over the zone, in our DFT code (8 atoms): 16 s on 16 vCPUs (AMD EPYC).", "HSE06 band edges of Bi₂S₃, at listed points and over the zone, in our DFT code (20 atoms): 26 s on 16 vCPUs (AMD EPYC).", "HSE06 band edges of Bi₂S₃ over the zone, without and with spin–orbit coupling, each started from r²SCAN, in our DFT code (20 atoms): 191 s on 16 vCPUs (Intel Xeon)."]}